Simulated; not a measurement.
{"material": "amorphous Al₇₃Si₂₀Ti₇ oxide", "family": "silicate, aluminate and oxynitride glasses", "design": {"Al": 73, "Mg": 0, "Sr": 0, "La": 0, "Y": 0, "Sc": 0, "Ta": 0, "Ti": 7, "nitrogen": 0}, "nominal_atomic_percent": {"Al": 27.7, "Si": 7.59, "Ti": 2.66, "O": 62.05}, "method": "One small cell of this glass, which a learned potential quenched from the melt. r²SCAN in the DFT code relaxed the atoms without spin, in a cell whose volume the potential had set, and HSE06 was run on the result. A gap lies between a cell's highest filled and lowest empty levels at Γ, so tail and defect states count. The formation energy is from the elements' crystals and O₂ and N₂ molecules, with no correction. The quench is many orders of magnitude faster than any real melt's, and the glass has no hydrogen or pores, so a deposited film may be denser or lighter. This composition may crystallise or unmix when it is really melted.", "check_against_measurements": "None of these values has been checked against measurements.", "atoms_in_the_cell": {"Al": 22, "O": 49, "Si": 6, "Ti": 2}, "shows_crystalline_order": false, "formation_energy_ev_per_atom": -3.092, "r2scan_gap_ev": 2.875, "hse06_gap_ev": 4.242, "relaxation": {"converged": true, "steps": 8, "energy_change_ev": -0.123, "largest_force_left_ev_per_angstrom": 0.023}, "structure_from_the_learned_potential": {"cubic_cell_side_angstrom": 9.862, "positions_angstrom": {"Al": [[8.487, 5.984, 2.508], [1.761, 2.695, 1.785], [2.985, 1.405, 4.549], [7.657, 8.029, 0.382], [4.416, 7.407, 0.969], [3.76, 6.828, 7.946], [4.583, 9.79, 8.37], [3.365, 4.507, 5.445], [5.31, 2.071, 6.12], [2.188, 5.216, 9.842], [0.639, 7.695, 8.192], [5.809, 8.669, 6.179], [0.214, 1.254, 3.214], [9.01, 5.5, 9.119], [8.401, 3.308, 1.475], [7.94, 7.075, 7.104], [8.356, 0.118, 7.92], [0.556, 8.215, 1.721], [1.51, 0.614, 7.161], [2.708, 8.258, 5.669], [7.891, 3.39, 7.392], [0.552, 6.01, 5.268]], "O": [[2.282, 1.339, 0.857], [8.802, 7.539, 1.624], [1.801, 2.06, 3.486], [0.182, 9.425, 7.646], [5.951, 3.293, 7.188], [4.149, 5.413, 6.947], [1.533, 4.714, 6.141], [3.738, 2.722, 5.543], [8.618, 4.983, 0.928], [6.619, 6.801, 5.886], [8.077, 1.714, 7.519], [9.502, 4.051, 8.064], [2.204, 4.268, 1.388], [7.648, 3.634, 3.014], [2.297, 0.115, 5.626], [4.073, 6.947, 2.73], [8.557, 7.307, 8.856], [7.796, 3.868, 5.641], [5.091, 0.461, 6.707], [2.286, 7.646, 7.313], [6.315, 9.039, 4.386], [9.641, 6.869, 6.622], [7.812, 9.76, 9.73], [0.51, 9.498, 2.829], [1.154, 2.242, 6.928], [2.279, 4.027, 8.546], [6.859, 6.355, 3.044], [8.919, 1.718, 4.397], [2.723, 4.985, 3.889], [6.355, 1.875, 4.593], [4.94, 8.125, 7.861], [4.352, 7.85, 5.337], [5.415, 0.913, 9.489], [3.679, 8.937, 0.524], [7.45, 5.319, 7.835], [1.097, 8.808, 0.087], [2.796, 0.316, 8.389], [4.291, 0.723, 3.642], [3.606, 6.317, 9.639], [9.513, 5.738, 3.857], [1.845, 7.191, 4.573], [1.654, 6.863, 1.967], [6.076, 7.553, 0.68], [7.374, 2.49, 0.376], [5.158, 4.997, 4.777], [7.415, 8.799, 7.032], [0.828, 6.172, 9.182], [6.545, 0.663, 2.119], [9.841, 2.383, 1.802]], "Si": [[2.405, 9.818, 0.129], [6.726, 1.04, 0.506], [2.539, 6.407, 3.21], [7.781, 2.833, 4.39], [5.871, 0.514, 3.601], [1.168, 3.734, 7.458]], "Ti": [[5.573, 6.739, 4.107], [5.973, 5.049, 6.503]]}}, "structure_relaxed_by_dft": {"cubic_cell_side_angstrom": 9.862, "positions_angstrom": {"Al": [[8.522, 5.987, 2.495], [1.748, 2.689, 1.786], [2.986, 1.408, 4.54], [7.671, 8.038, 0.393], [4.421, 7.403, 0.94], [3.749, 6.833, 7.935], [4.554, 9.759, 8.446], [3.328, 4.502, 5.444], [5.313, 2.064, 6.157], [2.206, 5.181, 9.812], [0.63, 7.696, 8.201], [5.772, 8.69, 6.207], [0.217, 1.239, 3.235], [9.013, 5.496, 9.113], [8.403, 3.295, 1.494], [7.923, 7.077, 7.105], [8.335, 0.128, 7.925], [0.579, 8.231, 1.755], [1.487, 0.625, 7.15], [2.695, 8.268, 5.66], [7.876, 3.397, 7.385], [0.542, 6.026, 5.255]], "O": [[2.31, 1.308, 0.911], [8.824, 7.551, 1.633], [1.795, 2.084, 3.501], [0.164, 9.431, 7.659], [5.952, 3.327, 7.175], [4.13, 5.427, 6.91], [1.512, 4.713, 6.116], [3.748, 2.725, 5.538], [8.638, 4.972, 0.936], [6.602, 6.8, 5.884], [8.032, 1.712, 7.496], [9.491, 4.038, 8.071], [2.155, 4.262, 1.365], [7.639, 3.604, 3.021], [2.275, 0.124, 5.622], [4.107, 6.965, 2.725], [8.555, 7.305, 8.857], [7.824, 3.868, 5.637], [5.069, 0.461, 6.755], [2.272, 7.649, 7.309], [6.312, 9.016, 4.386], [9.623, 6.865, 6.614], [7.819, 9.764, 9.743], [0.566, 9.484, 2.888], [1.103, 2.246, 6.885], [2.28, 3.999, 8.513], [6.898, 6.378, 3.075], [8.918, 1.696, 4.41], [2.772, 4.991, 3.872], [6.356, 1.852, 4.624], [4.941, 8.113, 7.875], [4.337, 7.872, 5.359], [5.437, 0.931, 9.482], [3.724, 8.938, 0.404], [7.437, 5.336, 7.817], [1.106, 8.805, 0.113], [2.76, 0.348, 8.39], [4.285, 0.693, 3.651], [3.607, 6.298, 9.623], [9.553, 5.711, 3.825], [1.853, 7.181, 4.571], [1.694, 6.897, 1.973], [6.093, 7.541, 0.686], [7.382, 2.493, 0.383], [5.204, 5.02, 4.76], [7.397, 8.799, 7.043], [0.836, 6.155, 9.165], [6.532, 0.659, 2.128], [9.834, 2.348, 1.811]], "Si": [[2.394, 9.824, 0.125], [6.729, 1.047, 0.518], [2.571, 6.421, 3.212], [7.788, 2.817, 4.405], [5.871, 0.508, 3.611], [1.149, 3.733, 7.439]], "Ti": [[5.617, 6.81, 4.097], [5.941, 5.055, 6.45]]}}, "run_times": ["a learned potential's quench at 7 K/ps in LAMMPS, 4 melts to a run, 4 runs (398 to 403 atoms): 3,760 to 4,014 s each on 4 vCPUs (AMD EPYC, Intel Xeon).", "a learned potential's quench of 6 small cells in LAMMPS (79 atoms): 216 s on 4 vCPUs (Intel Xeon).", "r²SCAN relaxation, 6 runs (79 atoms): 18 to 37 s each on 16 vCPUs (AMD EPYC).", "r²SCAN single point, 6 runs (79 atoms): 6 to 11 s each on 16 vCPUs (AMD EPYC, Intel Xeon).", "HSE06 single point, 6 runs (79 atoms): 13 to 31 s each on 16 vCPUs (AMD EPYC, Intel Xeon)."]}